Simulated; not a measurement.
{"material": "R-3m B₆O(10-11) on P4bm Ba₂TiSi₂O₈(100)", "family": "junctions of semiconductors and insulators", "design": {"substrate": "Ba2TiSi2O8", "film": "B6O", "fit": 1}, "method": "One abrupt interface between two stoichiometric slabs in vacuum, at 0 K, with the film strained to the substrate. Indices are on the axes of each space group's standard setting. Each crystal was relaxed beforehand in r²SCAN+rVV10 in VASP. The learned potential PET-MAD ranked its faces and endings, and with D3 chose the arrangement, and but for magnetic metals and some other magnets set the film's thinning and inner displacements and each slab's far face, which DFT holds as they are. r²SCAN+rVV10 in our DFT code (PAW, 480 eV, dipole correction) relaxed up to 6 Å on each side of the interface, and the same atoms of each slab alone, for up to three pairs of endings. The values are those of the pair with the highest work of separation less the cost of its two cuts, which is the potential's less what the bare slabs gain in DFT. Band edges are those of the unstrained bulk crystals in HSE06, plus any spin–orbit shift from r²SCAN in VASP, lined up by the atoms' potentials in each slab's middle, and followed to the interface along any field there.", "check_against_measurements": {"summary": "The valence offsets were compared with published measurements on 103 pairs, whatever face was measured, and the conduction offsets on 40, many of them derived from measured gaps. They were 0.91 and 0.93 eV off (root mean square). Half of the valence offsets were within 0.38 eV, but 19 missed by over 1 eV, and the worst by 3.9 eV. Sorted afterwards, those with a face that is said to be made neutral by a partly filled plane, or with a warning of a field, did no better than predicting no change, and those with a gap of over 6 eV were about 1.2 eV off. The work and the dipole are unchecked. About a fifth of the library was added after this comparison: most of its magnets, ordered alloys and semimetals, every crystal of over 24 atoms, and those with Pr, Nd or a noble gas.", "properties": {"valence offset": {"bar": "missed, with a mean error in a change of 0.92 eV, against a bar of 0.35 and 1.76 for predicting no change", "least_change_taken_as_resolved": "0.95 eV"}, "conduction offset": {"bar": "missed, with a mean error in a change of 0.70 eV, against a bar of 0.35 and 1.42 for predicting no change", "least_change_taken_as_resolved": "0.95 eV"}}}, "warnings": ["Only those faces of Ba₂TiSi₂O₈ that have small cells were tried, so it may have one of lower energy.", "Nothing tests how far the two crystals would react in time, or whether this interface could be grown. Other faces, endings or oxygen contents can give very different values."], "caution": "Some of these results are doubtful; see the notes after them.", "substrate": {"formula": "Ba2TiSi2O8", "space_group": "P4bm", "lattice_lengths_A": [8.534, 8.534, 5.156], "face": "(100)", "cells_in_the_ending": 1, "outer_planes_before_relaxing": "O, Ba at 1.0 Å, SiO at 1.4 Å, O at 1.8 Å", "on_the_relaxed_bare_face": "each element's outermost atom lies at a depth of 0.0 Å for O, 0.8 Å for Ba, 1.2 Å for Si and 2.6 Å for Ti", "hse06_gap_eV": 5.86, "r2scan_rvv10_gap_without_spin_orbit_coupling_eV": 4.41, "spin_orbit_coupling_included": true, "bare_ionisation_energy_eV": 7.6, "bare_electron_affinity_eV": 1.73}, "film": {"formula": "B6O", "space_group": "R-3m", "lattice_lengths_A": [5.373, 5.373, 12.259], "face": "(10-11)", "cells_in_the_ending": 1, "outer_planes_before_relaxing": "B₂O, B₂ at 0.8 Å, B₄ at 1.6 Å, B₂ at 2.5 Å", "on_the_relaxed_bare_face": "each element's outermost atom lies at a depth of 0.0 Å for O and 0.4 Å for B", "note": "The lattice lengths are the unstrained crystal's, and the bare levels the strained film's.", "hse06_gap_eV": 2.8, "r2scan_rvv10_gap_without_spin_orbit_coupling_eV": 2.11, "spin_orbit_coupling_included": false, "bare_ionisation_energy_eV": 6.72, "bare_electron_affinity_eV": 3.91}, "fit": "2 cells of B₆O(10-11) on 1 of Ba₂TiSi₂O₈(100), with [1-210] along [001], in 44.0 Å² and 177 atoms; the film is strained by −2.4% and −4.0% in the plane and +1.1% along its normal", "values": {"valence_offset_eV": 3.17, "conduction_offset_eV": 0.11, "work_of_separation_J_per_m2": 1.64, "shortest_distance_across_A": 1.4, "interface_dipole_eV": 2.29, "alignment": "between types I and II, as the two conduction edges are nearly level"}, "standard_errors": {}, "definitions": {"valence_offset_eV": "The film's valence edge less the substrate's.", "conduction_offset_eV": "The film's conduction edge less the substrate's.", "work_of_separation_J_per_m2": "The energy to part the interface into two relaxed slabs, with the film still strained.", "shortest_distance_across_A": "The shortest distance between an atom of the substrate and one of the film.", "interface_dipole_eV": "How far joining raises the film's levels against the substrate's, from where a common vacuum level puts them."}, "search": ["the learned potential PET-MAD, with D3's dispersion, relaxed 32 placings, and has a work of separation of 1.82 J/m² for this one", "Ba₂TiSi₂O₈ ends, before relaxing and in one cell of its face, in O, Ba at 1.0 Å, SiO at 1.4 Å, O at 1.8 Å", "B₆O ends, before relaxing and in one cell of its face, in B₂O, B₂ at 0.8 Å, B₄ at 1.6 Å, B₂ at 2.5 Å"], "other_endings": [], "bonding": "shortest distance across 1.40 Å (B–O, the film's atom first); contacts within 1.17 times their covalent radii and 0.7 Å of both atoms' shortest: B–O 2.3 per nm² at 1.40 Å, O–Ba 2.3 per nm² at 2.50 Å", "structure": {"cell_A": [[5.156, 0.0, 0.0], [0.0, 8.534, 0.0], [0.0, 0.0, 53.76]], "symbols": "O Ba Si O O Ti O O O O Si Ba O O Ba Si O O Ti O O O O Si Ba O O Ba Si O O Ti O O O O Si Ba O O Ba Si O O Ti O O O O Si Ba O O Ba Si O O Ti O O O O Si Ba O O B B B B B B B B B B B B O O B B B B B B B B B B B B O O B B B B B B B B B B B B O O B B B B B B B B B B B B O O B B B B B B B B B B B B O O B B B B B B B B B B B B O O B B B B B B B B B B B B O O B B B B B B B B B B B B O", "substrate_atoms": 65, "positions_from_the_learned_potential_A": [[2.99, 4.75, 7.1], [5.01, 3.49, 7.84], [2.45, 5.61, 8.32], [0.86, 5.6, 8.52], [3.02, 7.14, 8.6], [2.59, 0.08, 9.68], [0.94, 0.11, 9.96], [3.09, 4.7, 9.67], [3.16, 1.97, 9.68], [0.94, 3.3, 10.44], [2.53, 3.33, 10.44], [0.02, 5.88, 10.93], [3.29, 7.96, 11.29], [3.18, 3.44, 11.94], [0.01, 1.59, 12.24], [2.62, 7.44, 12.7], [1.04, 7.46, 12.75], [3.33, 6.03, 13.09], [2.76, 4.27, 13.75], [1.06, 4.27, 13.75], [3.25, 0.0, 13.75], [3.33, 2.5, 14.41], [1.05, 1.07, 14.82], [2.64, 1.09, 14.84], [5.14, 7.06, 15.22], [3.33, 4.93, 15.51], [3.33, 0.66, 16.25], [5.14, 2.79, 16.54], [2.64, 5.36, 16.92], [1.05, 5.34, 16.94], [3.33, 6.77, 17.35], [2.76, 0.0, 18.01], [1.06, 0.0, 18.01], [3.25, 4.27, 18.01], [3.33, 1.77, 18.67], [1.05, 3.19, 19.09], [2.64, 3.17, 19.11], [5.14, 5.75, 19.49], [3.33, 7.88, 19.78], [3.33, 3.61, 20.51], [5.14, 1.48, 20.8], [2.64, 7.44, 21.19], [1.05, 7.46, 21.21], [3.33, 6.03, 21.62], [2.76, 4.27, 22.28], [1.06, 4.27, 22.28], [3.25, 0.0, 22.28], [3.33, 2.5, 22.94], [1.02, 1.11, 23.31], [2.6, 1.1, 23.31], [0.01, 6.95, 23.71], [3.32, 4.98, 24.13], [3.26, 0.54, 24.7], [5.09, 2.65, 25.23], [2.62, 5.24, 25.58], [1.03, 5.24, 25.47], [3.18, 6.66, 26.26], [2.56, 8.5, 26.32], [0.88, 8.38, 26.15], [3.2, 4.1, 26.65], [3.01, 1.53, 27.2], [0.92, 3.21, 27.59], [2.47, 2.98, 27.73], [0.07, 5.78, 27.9], [3.17, 3.2, 29.16], [0.45, 5.38, 46.66], [0.45, 0.31, 46.28], [0.45, 1.92, 46.29], [1.89, 1.11, 45.88], [4.16, 1.11, 45.87], [4.73, 8.19, 44.98], [1.32, 8.19, 44.98], [1.32, 2.54, 44.96], [4.73, 2.54, 44.96], [4.23, 1.11, 44.09], [1.82, 1.11, 44.09], [0.45, 0.23, 43.58], [0.45, 2.0, 43.53], [0.45, 5.36, 43.27], [0.44, 8.01, 42.3], [0.44, 2.82, 42.06], [0.45, 4.61, 42.01], [1.81, 3.72, 41.48], [4.24, 3.72, 41.48], [4.73, 2.3, 40.6], [1.31, 2.3, 40.61], [3.89, 0.9, 40.59], [2.16, 0.9, 40.59], [4.24, 3.75, 39.71], [1.82, 3.75, 39.71], [0.45, 2.86, 39.19], [0.45, 4.65, 39.13], [0.45, 7.99, 38.9], [0.44, 2.13, 37.9], [0.44, 5.47, 37.66], [0.45, 7.26, 37.61], [4.39, 2.1, 37.09], [1.66, 2.11, 37.08], [2.16, 0.69, 36.21], [3.89, 0.69, 36.21], [1.31, 7.82, 36.19], [4.74, 7.83, 36.19], [1.66, 2.14, 35.32], [4.39, 2.13, 35.32], [0.45, 5.52, 34.79], [0.45, 7.3, 34.73], [0.45, 2.11, 34.5], [0.45, 4.75, 33.54], [0.45, 8.14, 33.26], [0.45, 1.37, 33.2], [1.82, 0.48, 32.69], [4.23, 0.48, 32.69], [4.74, 7.58, 31.83], [1.31, 7.58, 31.83], [1.33, 1.93, 31.78], [4.73, 1.94, 31.78], [4.16, 0.45, 30.91], [1.88, 0.44, 30.9], [0.44, 8.14, 30.44], [0.45, 1.25, 30.49], [0.45, 4.78, 30.19], [3.03, 1.11, 46.66], [3.03, 4.58, 46.28], [3.02, 6.18, 46.29], [4.47, 5.37, 45.88], [1.58, 5.37, 45.87], [2.15, 3.93, 44.98], [3.9, 3.93, 44.98], [3.9, 6.8, 44.96], [2.15, 6.81, 44.96], [1.65, 5.38, 44.09], [4.4, 5.38, 44.09], [3.02, 4.5, 43.58], [3.02, 6.26, 43.53], [3.03, 1.09, 43.27], [3.02, 3.74, 42.3], [3.02, 7.09, 42.06], [3.03, 0.34, 42.01], [4.39, 7.98, 41.48], [1.66, 7.99, 41.48], [2.16, 6.57, 40.6], [3.89, 6.57, 40.61], [1.31, 5.17, 40.59], [4.74, 5.17, 40.59], [1.66, 8.02, 39.71], [4.39, 8.01, 39.71], [3.03, 7.13, 39.19], [3.03, 0.38, 39.13], [3.03, 3.72, 38.9], [3.02, 6.4, 37.9], [3.02, 1.21, 37.66], [3.03, 2.99, 37.61], [1.81, 6.37, 37.09], [4.24, 6.38, 37.08], [4.73, 4.96, 36.21], [1.31, 4.96, 36.21], [3.89, 3.55, 36.19], [2.16, 3.56, 36.19], [4.24, 6.41, 35.32], [1.82, 6.4, 35.32], [3.03, 1.25, 34.79], [3.03, 3.04, 34.73], [3.03, 6.38, 34.5], [3.03, 0.51, 33.52], [3.03, 3.85, 33.27], [3.03, 5.62, 33.25], [4.4, 4.74, 32.72], [1.66, 4.73, 32.72], [2.17, 3.33, 31.82], [3.9, 3.34, 31.83], [3.9, 6.19, 31.85], [2.16, 6.19, 31.85], [1.63, 4.77, 30.94], [4.44, 4.78, 30.96], [3.04, 3.89, 30.36], [3.03, 5.63, 30.52], [3.02, 0.39, 30.13]], "relaxed_positions_A": [[2.99, 4.75, 7.1], [5.01, 3.49, 7.84], [2.45, 5.61, 8.32], [0.86, 5.6, 8.52], [3.02, 7.14, 8.6], [2.59, 0.08, 9.68], [0.94, 0.11, 9.96], [3.09, 4.7, 9.67], [3.16, 1.97, 9.68], [0.94, 3.3, 10.44], [2.53, 3.33, 10.44], [0.02, 5.88, 10.93], [3.29, 7.96, 11.29], [3.18, 3.44, 11.94], [0.01, 1.59, 12.24], [2.62, 7.44, 12.7], [1.04, 7.46, 12.75], [3.33, 6.03, 13.09], [2.76, 4.27, 13.75], [1.06, 4.27, 13.75], [3.25, 0.0, 13.75], [3.33, 2.5, 14.41], [1.05, 1.07, 14.82], [2.64, 1.09, 14.84], [5.14, 7.06, 15.22], [3.33, 4.93, 15.51], [3.33, 0.66, 16.25], [5.14, 2.79, 16.54], [2.64, 5.36, 16.92], [1.05, 5.34, 16.94], [3.33, 6.77, 17.35], [2.76, 0.0, 18.01], [1.06, 0.0, 18.01], [3.25, 4.27, 18.01], [3.33, 1.77, 18.67], [1.05, 3.19, 19.09], [2.64, 3.17, 19.11], [5.14, 5.75, 19.49], [3.33, 7.88, 19.78], [3.33, 3.61, 20.51], [5.14, 1.48, 20.8], [2.64, 7.44, 21.19], [1.05, 7.46, 21.21], [3.33, 6.03, 21.62], [2.76, 4.27, 22.28], [1.06, 4.27, 22.28], [3.25, 0.0, 22.28], [3.33, 2.5, 22.94], [1.02, 1.11, 23.29], [2.6, 1.1, 23.31], [-0.01, 6.99, 23.74], [3.28, 4.99, 24.12], [3.24, 0.54, 24.7], [5.08, 2.64, 25.24], [2.58, 5.25, 25.57], [0.99, 5.25, 25.48], [3.16, 6.66, 26.23], [2.53, 8.5, 26.33], [0.86, 8.41, 26.1], [3.17, 4.1, 26.62], [3.0, 1.55, 27.16], [0.9, 3.23, 27.57], [2.45, 2.99, 27.72], [-0.0, 5.73, 27.92], [3.17, 3.25, 29.12], [0.48, 5.39, 46.69], [0.48, 0.32, 46.3], [0.47, 1.92, 46.31], [1.92, 1.12, 45.9], [4.19, 1.12, 45.9], [4.76, 8.2, 45.0], [1.35, 8.2, 45.0], [1.35, 2.55, 44.98], [4.76, 2.55, 44.98], [4.26, 1.12, 44.11], [1.85, 1.12, 44.11], [0.47, 0.24, 43.6], [0.47, 2.01, 43.55], [0.48, 5.37, 43.29], [0.47, 8.02, 42.32], [0.47, 2.83, 42.08], [0.48, 4.62, 42.03], [1.84, 3.72, 41.5], [4.26, 3.73, 41.5], [4.76, 2.31, 40.63], [1.34, 2.31, 40.63], [3.92, 0.91, 40.61], [2.19, 0.91, 40.61], [4.27, 3.76, 39.73], [1.84, 3.76, 39.73], [0.48, 2.87, 39.21], [0.48, 4.66, 39.15], [0.48, 8.0, 38.92], [0.47, 2.14, 37.92], [0.47, 5.48, 37.68], [0.48, 7.27, 37.63], [4.42, 2.11, 37.11], [1.69, 2.12, 37.11], [2.18, 0.7, 36.23], [3.92, 0.7, 36.23], [1.34, 7.83, 36.21], [4.77, 7.84, 36.21], [1.69, 2.15, 35.34], [4.42, 2.14, 35.34], [0.48, 5.53, 34.81], [0.48, 7.31, 34.76], [0.48, 2.12, 34.52], [0.48, 4.77, 33.55], [0.48, 8.14, 33.27], [0.48, 1.39, 33.21], [1.86, 0.49, 32.7], [4.25, 0.49, 32.69], [4.77, 7.6, 31.83], [1.34, 7.59, 31.84], [1.36, 1.92, 31.77], [4.75, 1.93, 31.77], [4.2, 0.46, 30.89], [1.91, 0.45, 30.9], [0.48, 8.17, 30.43], [0.48, 1.25, 30.49], [0.48, 4.77, 30.18], [3.05, 1.12, 46.69], [3.05, 4.59, 46.3], [3.05, 6.19, 46.31], [4.5, 5.38, 45.9], [1.61, 5.38, 45.9], [2.18, 3.94, 45.0], [3.93, 3.94, 45.0], [3.93, 6.81, 44.98], [2.18, 6.81, 44.98], [1.68, 5.39, 44.11], [4.43, 5.39, 44.11], [3.05, 4.51, 43.6], [3.05, 6.27, 43.55], [3.05, 1.1, 43.29], [3.05, 3.75, 42.32], [3.05, 7.09, 42.08], [3.05, 0.35, 42.03], [4.42, 7.99, 41.5], [1.69, 8.0, 41.5], [2.18, 6.58, 40.63], [3.92, 6.58, 40.63], [1.34, 5.18, 40.61], [4.77, 5.18, 40.61], [1.69, 8.03, 39.73], [4.42, 8.02, 39.73], [3.05, 7.14, 39.21], [3.06, 0.39, 39.15], [3.06, 3.73, 38.92], [3.05, 6.41, 37.92], [3.05, 1.22, 37.68], [3.05, 3.0, 37.63], [1.84, 6.38, 37.11], [4.26, 6.39, 37.11], [4.76, 4.97, 36.23], [1.34, 4.96, 36.23], [3.92, 3.56, 36.21], [2.19, 3.57, 36.21], [4.27, 6.42, 35.34], [1.84, 6.41, 35.34], [3.05, 1.26, 34.81], [3.06, 3.05, 34.76], [3.06, 6.39, 34.52], [3.06, 0.53, 33.53], [3.06, 3.85, 33.27], [3.05, 5.64, 33.27], [4.43, 4.75, 32.73], [1.68, 4.75, 32.73], [2.19, 3.34, 31.83], [3.92, 3.35, 31.84], [3.92, 6.19, 31.86], [2.18, 6.19, 31.86], [1.64, 4.76, 30.95], [4.47, 4.77, 30.97], [3.06, 3.87, 30.37], [3.05, 5.61, 30.56], [3.06, 0.39, 30.1]], "largest_force_eV_per_A": 0.043}, "notes_on_the_results": {"warnings": ["In the slab of B₆O, the elements' potentials have shifted from the bulk's by amounts that differ by 0.32 eV, and their mean places its edges.", "Alone, the slab of B₆O has states deep in its gap, as a face that isn't fully reconstructed does. Its bare levels, the dipole and the work may therefore be far from a real surface's, and so may the line-up where the crystals hardly bond.", "The joined cell has next to no gap in r²SCAN, so the offsets depend on how the states there are filled."]}, "run_times": ["structure search with the learned potential PET-MAD and D3 (177 atoms): 381 s on 16 vCPUs (AMD EPYC).", "r²SCAN+rVV10 potentials and edges of a bulk crystal in our DFT code, 2 runs (14 to 26 atoms): 4 to 10 s each on 16 vCPUs (AMD EPYC).", "HSE06 band edges of a bulk crystal in our DFT code (26 atoms): 10 s on 60 vCPUs (AMD EPYC).", "HSE06 band edges of a bulk crystal in our DFT code (14 atoms): 8 s on 16 vCPUs (Intel Xeon).", "r²SCAN+rVV10 relaxation of a slab in our DFT code, 3 runs (65 to 177 atoms): 73 to 507 s each on 16 vCPUs (AMD EPYC, Intel Xeon).", "r²SCAN+rVV10 single point of a slab in our DFT code, 3 runs (65 to 177 atoms): 35 to 223 s each on 16 vCPUs (AMD EPYC, Intel Xeon)."]}